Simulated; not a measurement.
{"formula": "RaSiN2", "space_group": "Cmce", "property": "Bader charges", "method": {"name": "r²SCAN, with Bader's analysis of the density", "program": "our DFT code", "known_error": "In our tests on over 100 crystals, our DFT code's and VASP's mean charges of an element differed by 0.01 e in the median, and by about 0.3 e at most, in perchlorates, where our DFT code's match a calculation with all the electrons."}, "notes": ["A Bader charge is not an oxidation state: in a salt it's usually smaller, and in an alloy it also counts how the atoms share the space.", "Our own script averages the atoms' charges, and gives any maximum of the density on a bond between two like atoms of a non-metal or metalloid to those atoms.", "The values leave out spin–orbit coupling.", "The remaining notes are on the crystal's structure and ground state.", "Nearly all the compounds of Ra from which the hull is built are copies of like elements' compounds, so a missing competing phase is likelier than usual.", "The gap in r²SCAN is typically 20 to 30% too narrow, by our tests."], "values": {"mean_charges_e": {"Ra": 1.51, "Si": 3.14, "N": -2.32}, "mean_basin_volumes_Å3": {"Ra": 26.9, "Si": 3.3, "N": 17.2}}, "structure": {"cell": {"a": 5.674, "b": 11.75, "c": 7.762}, "sites": [["Ra", "8f", 0, 0.1615, 0.0629], ["Si", "8f", 0, 0.0453, 0.6398], ["N", "8e", 0.25, 0.4133, 0.25], ["N", "8f", 0, 0.0998, 0.4264]], "relaxed_in": "r²SCAN", "starting_structure": "a guess, made by putting other elements into another crystal's structure, with its cell estimated from like compounds, by learned potentials and a fit to DFT's volumes"}, "ground_state": {"method": "r²SCAN", "program": "our DFT code", "energy_above_hull_meV_per_atom": 0, "magnetic_order": "none"}, "run_times": {"this_property": ["Our DFT code, r²SCAN single point with Bader charges (16 atoms, 160 k-points): 44 s on 4 vCPUs (Intel Xeon)."]}}